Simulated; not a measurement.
{"formula": "PSe2", "space_group": "C2/m", "property": "orbital make-up of the electronic states", "method": {"name": "r²SCAN+rVV10, with Löwdin's projections of the states", "program": "our DFT code", "known_error": "In our tests on 61 crystals, our DFT code and VASP agreed within 0.05 eV on a centre and 1 point on a share nine times in ten, but another choice of orbitals often changes a share by 10 to 60% of itself, and typically moves a centre by 0.1 eV, or by 0.3 for an early metal's d and 0.7 for a metal's p."}, "notes": ["Our DFT code projects the states on free atoms' orbitals, made orthogonal by Löwdin's method, and our own script averages over energy, so counts and shares are approximate.", "A shell's centre is the mean energy of the middle 80% of its filled states, over all its element's atoms, and its marks are the means around their 10% and 90% points. Its count includes its share of the bonds, so a formally empty shell has one too.", "Energies are from the valence-band top, and states are counted down to −17 eV. A shell may have gaps between its marks, so its centre is a mean and needn't be a level. Weight in a distant band can pull a mark far out, and the centre too.", "The shares of the highest filled and the lowest empty state are means over any states that are degenerate with them. Those within 0.3 eV can differ, since a flatter band nearby can outweigh that state.", "The rest of the states lies in shells that aren't named, such as most elements' outer s, or in no orbital, as between the atoms.", "These states are calculated without spin–orbit coupling, which would split Se 4p."], "caution": "The crystal's structure or ground state is in some doubt; see the notes after the results.", "structure": {"cell": {"a": 15.196, "b": 3.729, "c": 11.907, "beta": 123.01}, "sites": [["P", "4i", 0.1346, 0, 0.4491], ["P", "4i", 0.178, 0, 0.0494], ["Se", "4i", 0.1757, 0, 0.8572], ["Se", "4i", 0.2959, 0, 0.6433], ["Se", "4i", 0.4072, 0, 0.4336], ["Se", "4i", 0.467, 0, 0.0702]], "relaxed_in": "r²SCAN+rVV10", "starting_structure": "a guess, made by putting other elements into another crystal's structure, and relaxing or resizing it with learned potentials"}, "values": {"filled_shells": {"P 3p": {"electrons_per_atom": 2.9, "centre_eV": null, "lower_mark_eV": null, "upper_mark_eV": -2.1}, "Se 4p": {"electrons_per_atom": 4.2, "centre_eV": -3.61, "lower_mark_eV": -8.0, "upper_mark_eV": -1.1}}, "shares_within_0.3_eV_of_the_valence_band_top_percent": {"Se 4p": 79, "P 3p": 8, "the rest": 13}, "shares_within_0.3_eV_of_the_conduction_band_bottom_percent": {"P 3p": 49, "Se 4p": 38, "the rest": 14}, "shares_of_the_highest_filled_state_percent": {"Se 4p": 82, "P 3p": 6, "the rest": 12}, "shares_of_the_lowest_empty_state_percent": {"P 3p": 54, "Se 4p": 33, "the rest": 13}}, "ground_state": {"method": "r²SCAN+rVV10", "program": "our DFT code", "energy_above_hull_meV_per_atom": 117, "magnetic_order": "none"}, "notes_on_the_results": {"notes": ["Part of P 3p lies far down, among the s bands, which pull its lower mark down to −11.6 eV, and can pull its centre too, which comes out at −4.89 eV, so neither is given as a value.", "The remaining notes are on the crystal's structure and ground state.", "At its size, the gap in r²SCAN+rVV10 is typically 20 to 40% too narrow, by our tests, and can be under half the real one."]}, "run_times": {"this_property": ["Our DFT code, r²SCAN+rVV10 single point with density of states (12 atoms, 8×8×8 k-mesh, 16×16×16 k-mesh for the density of states): 2.4 min on 16 vCPUs (AMD EPYC)."]}}